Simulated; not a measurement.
{"formula": "FrAcSe2", "space_group": "R-3m", "property": "band gap", "method": {"name": "HSE06, without phonons or spin–orbit coupling, but for the values that name the coupling", "program": "dft", "known_error": "In our tests on 150 semiconductors to which it gave 1 to 4 eV, HSE06 missed the measured gap by 0.3 eV on average, and was up to about 1 eV too narrow in ionic ones."}, "notes": ["The change that spin–orbit coupling makes to the gap is from HSE06 made self-consistent with it.", "In our tests on 16 gaps under 4 eV, HSE06 with the coupling was 0.2 eV narrower than measured on average, and it can be 1 eV narrower in an ionic crystal.", "Coordinates of k are in the reciprocal axes of the conventional cell.", "The remaining notes are on the crystal's structure and ground state.", "Nearly all the compounds of Fr from which the hull is built are copies of like elements' compounds, so a missing competing phase is likelier than usual."], "values": {"band_gap_eV": 3.18, "gap_type": "indirect", "valence_top_at": "Γ", "conduction_bottom_at": "zone-boundary point k = (0, 0.5, 1)", "least_direct_gap_eV": 3.34, "least_direct_gap_at": "zone-boundary point k = (0, 0.5, 1)", "band_gap_with_spin_orbit_eV": 2.99, "least_direct_gap_with_spin_orbit_eV": 3.07}, "structure": {"cell": {"a": 4.605, "c": 25.56}, "sites": [["Fr", "3a", 0, 0, 0], ["Ac", "3b", 0, 0, 0.5], ["Se", "6c", 0, 0, 0.2314]], "relaxed_in": "r²SCAN+rVV10", "starting_structure": "a guess, made by putting other elements into another crystal's structure, with its cell estimated from like compounds, by learned potentials and a fit to DFT's volumes"}, "ground_state": {"method": "r²SCAN+rVV10", "program": "dft", "energy_above_hull_meV_per_atom": 0, "band_gap_eV": 2.69, "band_gap_with_spin_orbit_eV": 2.53, "magnetic_order": "none"}, "run_times": {"this_property": ["HSE06 single point with band energies (4 atoms, 64 k-points, bands at 3 k-points): 20 s on 16 vCPUs (Intel Xeon).", "HSE06 single point (4 atoms, 32 k-points): 8 s on 16 vCPUs (Intel Xeon).", "HSE06+SOC single point (4 atoms, 32 k-points): 6.5 min on 16 vCPUs (Intel Xeon).", "Together these used 1.9 vCPU-hours."]}}